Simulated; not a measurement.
{"formula": "La3Pd4Ga7", "space_group": "C2/m", "property": "plasma frequency and Fermi velocity", "method": {"name": "r²SCAN", "program": "The DFT code and BoltzTraP2 26.3.1", "known_error": "In our tests on 28 metals, its plasma frequencies missed the measured ones by 13% in the median and were mostly too high, most of all in the magnets Fe and FeSn, at 1.7 and 2.6 times the measured."}, "notes": ["BoltzTraP2 interpolated the bands from 4591 irreducible k-points. The sums over the Fermi surface are at 300 K, without spin–orbit coupling. The plasma frequency is Drude's, unscreened. All electrons are taken to have one mean free path λ, which isn't calculated. Correlations that make electrons heavier are left out."], "structure": {"cell": {"a": 15.885, "b": 4.453, "c": 9.346, "beta": 123.55}, "sites": [["La", "2a", 0, 0, 0], ["La", "4i", 0.3088, 0, 0.306], ["Pd", "4i", 0.1236, 0, 0.8545], ["Pd", "4i", 0.3426, 0, 0.7098], ["Ga", "2c", 0, 0, 0.5], ["Ga", "4i", 0.1509, 0, 0.4256], ["Ga", "4i", 0.325, 0, 0.9707], ["Ga", "4i", 0.501, 0, 0.7132]], "relaxed_in": "r²SCAN", "starting_structure": "a guess, made by putting other elements into a known structure and scaling its cell"}, "values": {"plasma_frequency_eV": 2.93, "rms_fermi_velocity_1e5_m_per_s": 3.81, "resistivity_times_mean_free_path_1e-16_ohm_m2": 23.8, "lowest_plasma_frequency_eV": 2.29, "highest_plasma_frequency_eV": 3.51, "resistivity_times_mean_free_path_along_best_axis_1e-16_ohm_m2": 17.2, "resistivity_times_mean_free_path_along_worst_axis_1e-16_ohm_m2": 38.0}, "ground_state": {"method": "r²SCAN", "program": "dft", "energy_above_hull_meV_per_atom": 61, "magnetic_order": "none"}, "notes_on_the_results": {"notes": ["The plasma frequency is 3.51 eV along b, 2.87 at 2° from the normal to the bc plane and 2.29 at 2° from c, with a root mean square of 2.93. On their own k-mesh, these sums have 0.45 states per eV and atom at the Fermi level.", "The resistivity times λ is 17.2 × 10⁻¹⁶ Ω m² along b, 24.2 at 11° from the normal to the bc plane and 38.0 at 11° from c, with a harmonic mean of 23.8."]}, "run_times": {"this_property": ["r²SCAN single point with band energies, 13 runs (14 atoms, 189 k-points): from 18 s (bands at 221 k-points) to 3.1 min (bands at 1,148 k-points) on 16 vCPUs, summing to 18 min.", "BoltzTraP2, band interpolation and Boltzmann transport, 4 runs (14 atoms, 7 bands): from 3 s (85 irreducible k-points) to 18 s (1,566 irreducible k-points) on 4 vCPUs (AMD EPYC), summing to 30 s.", "BoltzTraP2, band interpolation and Boltzmann transport (14 atoms, 7 bands, 4,591 irreducible k-points): 47 s on 32 vCPUs (Intel Xeon).", "Together these used 5.2 vCPU-hours."]}}